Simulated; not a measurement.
{"series": "The size of Sr on a site of Hf in crystals with a gap, at the charge 0", "what_changes": "the host", "about": "These values are gathered from the members' own records, and the series may have further members that aren't given here. A pair of members is compared in the methods that have both. The methods disagree on it if two put it in opposite orders, each by more than any stated margin, and it's otherwise too close to tell if one is within that margin. Signs are counted likewise. A percentage is null where the mean size is within the margin. Agreement between methods doesn't show that they're right.", "quantities": [{"quantity": "the relaxation volume, in Å³", "methods_and_checks": ["Plane-wave PAW DFT, from supercells' stresses, with each method on its own lattice. Against measurements, and as a share of their mean size, HSE06 missed the volumes of 12 dopants in Si, Ge, GaAs and diamond by 20% on average, the pressure shifts of 16 levels in Si, Ge, GaAs and InP by 19%, and the traceless dipoles of 6 defects in Si and diamond by 26%, with every clear sign right. Most of those levels' shifts are largely the band's own. No other host was checked, and so no oxide or nitride."], "members": [{"member": "polar Hf0.5Zr0.5O2 with its cations ordered", "HSE06": 14.9, "DD-r²SCAN": 14.5, "r²SCAN": 14.8}, {"member": "polar orthorhombic HfO2", "HSE06": 14.8, "DD-r²SCAN": 14.3, "r²SCAN": 14.6}], "agreement": {"margin": 0.7, "all methods": {"on_each_member's_sign": {"agree": 2, "disagree": 0}, "on_each_pair's_order": {"agree": 0, "disagree": 0, "too_close_to_tell": 1}}, "DD-r²SCAN against HSE06": {"on_each_member's_sign": {"agree": 2, "disagree": 0}, "on_each_pair's_order": {"agree": 0, "disagree": 0, "too_close_to_tell": 1}, "mean_difference": -0.45, "mean_absolute_difference_as_percent_of_the_mean_size": 3.0, "mean_absolute_difference_in_changes_between_members_as_percent_of_their_mean_size": null}, "r²SCAN against HSE06": {"on_each_member's_sign": {"agree": 2, "disagree": 0}, "on_each_pair's_order": {"agree": 0, "disagree": 0, "too_close_to_tell": 1}, "mean_difference": -0.15, "mean_absolute_difference_as_percent_of_the_mean_size": 1.0, "mean_absolute_difference_in_changes_between_members_as_percent_of_their_mean_size": null}}}]}